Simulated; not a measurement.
{"formula": "Fr3SiSe3", "space_group": "C2/m", "property": "orbital make-up of the electronic states", "method": {"name": "r²SCAN+rVV10, with Löwdin's projections of the states", "program": "our DFT code", "known_error": "In our tests on 61 crystals, our DFT code and VASP agreed within 0.05 eV on a centre and 1 point on a share nine times in ten, but another choice of orbitals often changes a share by 10 to 60% of itself, and typically moves a centre by 0.1 eV, or by 0.3 for an early metal's d and 0.7 for a metal's p."}, "notes": ["Our DFT code projects the states on free atoms' orbitals, made orthogonal by Löwdin's method, and our own script averages over energy, so counts and shares are approximate.", "A shell's centre is the mean energy of the middle 80% of its filled states, over all its element's atoms, and its marks are the means around their 10% and 90% points. Its count includes its share of the bonds, so a formally empty shell has one too.", "Energies are from the valence-band top, and states are counted down to −17 eV. A shell may have gaps between its marks, so its centre is a mean and needn't be a level. Weight in a distant band can pull a mark far out, and the centre too.", "The shares of the highest filled and the lowest empty state are means over any states that are degenerate with them. Those within 0.3 eV can differ, since a flatter band nearby can outweigh that state.", "These states are calculated without spin–orbit coupling, which would split Se 4p.", "The remaining notes are on the crystal's structure and ground state.", "Nearly all the compounds of Fr from which the hull is built are copies of like elements' compounds, so a missing competing phase is likelier than usual.", "The gap in r²SCAN+rVV10 is typically 20 to 30% too narrow, by our tests."], "caution": "Some of these results are doubtful; see the notes after them.", "values": {"filled_shells": {"Si 3p": {"electrons_per_atom": 2.4, "centre_eV": null, "lower_mark_eV": null, "upper_mark_eV": -1.9}, "Se 4p": {"electrons_per_atom": 5.0, "centre_eV": -1.39, "lower_mark_eV": -4.3, "upper_mark_eV": -0.4}}, "shares_within_0.3_eV_of_the_valence_band_top_percent": {"Se 4p": 79, "Si 3p": 8, "the rest": 12}, "shares_within_0.3_eV_of_the_conduction_band_bottom_percent": {"Se 4p": 9, "Si 3p": 6, "the rest": 85}, "shares_of_the_highest_filled_state_percent": {"Se 4p": 79, "Si 3p": 9, "the rest": 12}, "shares_of_the_lowest_empty_state_percent": {"Si 3p": 8, "Se 4p": 3, "the rest": 89}}, "structure": {"cell": {"a": 9.714, "b": 14.049, "c": 8.904, "beta": 115.32}, "sites": [["Fr", "4e", 0.25, 0.25, 0], ["Fr", "4h", 0, 0.1718, 0.5], ["Fr", "4i", 0.269, 0, 0.3162], ["Si", "4i", 0.3958, 0, 0.86], ["Se", "4i", 0.1612, 0, 0.8656], ["Se", "8j", 0.0877, 0.367, 0.2817]], "relaxed_in": "r²SCAN+rVV10", "starting_structure": "a guess, made by putting other elements into another crystal's structure, with its cell estimated from like compounds, by learned potentials and a fit to DFT's volumes"}, "ground_state": {"method": "r²SCAN+rVV10", "program": "our DFT code", "energy_above_hull_meV_per_atom": 0, "magnetic_order": "none"}, "notes_on_the_results": {"notes": ["Part of Si 3p lies far down, among the s bands, which pull its lower mark down to −11.9 eV, and can pull its centre too, which comes out at −4.74 eV, so neither is given as a value.", "The rest of the states lies in shells that aren't named, such as most elements' outer s, or in no orbital, as between the atoms. At the conduction-band bottom it is so large that the named shells are a poor description. Most metals' empty p shells aren't projected on, so their neighbours' counts and shares take in part of that weight."]}, "run_times": {"this_property": ["Our DFT code, r²SCAN+rVV10 single point with density of states (14 atoms, 48 k-points, 448-point k-mesh for the density of states): 2.1 min on 16 vCPUs (Intel Xeon)."]}}